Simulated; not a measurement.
{"formula": "MgP2", "space_group": "P4_32_12", "property": "lattice thermal conductivity", "of": {"temperature_K": 600}, "method": {"name": "the phonons' Boltzmann equation with three-phonon, four-phonon and isotope scattering, and wave-like tunnelling between branches, on forces from r²SCAN", "program": "The DFT code, phono3py 4.13 and FourPhonon 1.3, with our own scripts for the force constants", "known_error": "In our test of r²SCAN near 300 K on 44 crystals that are bonded in three dimensions, it lay typically 13% above single crystals' measured values and 50% above polycrystals', and one in ten was off by a factor of 2."}, "notes": ["The conductivity is a mean over directions, for the perfect lattice as it is at 0 K, whether or not that survives to this temperature.", "The force constants were fitted to the forces in 58 randomly displaced supercells, with Born charges found by perturbation theory with r²SCAN.", "The strongest bonds set the cubic forces' share, which says little of a loosely held atom.", "The carriers' medians are weighted by the heat that each mode carries, and that of the free path needn't be the product of the other two. These medians follow whichever modes still carry the heat, so more scattering can raise them.", "Branches are counted from the lowest at each wavevector.", "The phonons' mesh has 243 wavevectors, and a listed mode's share of the heat is that of all its equivalent wavevectors together. The modes nearest Γ also stand for the longer waves that the mesh misses, so their shares, and those of the lowest frequencies, depend on the mesh.", "Tunnelling between branches is in the conductivity, and is left out of the shares of the heat and of the medians.", "The grains' walls are taken to scatter every phonon. The values by axis within one grain have the bulk crystal's tunnelling.", "An element's sites are numbered in the order in which the structure lists them.", "Wavevectors q are in the reciprocal axes of the conventional cell.", "The remaining notes are on the crystal's structure and ground state.", "The gap in r²SCAN is typically 20 to 30% too narrow, by our tests."], "structure": {"cell": {"a": 5.31, "c": 19.639}, "sites": [["Mg", "8b", 0.1256, 0.3535, 0.1991], ["P", "8b", 0.0191, 0.0225, 0.6272], ["P", "8b", 0.196, 0.7199, 0.436]], "relaxed_in": "r²SCAN", "starting_structure": "a guess, made by putting other elements into another crystal's structure, and relaxing or resizing it with learned potentials"}, "values": {"conductivity_W_per_m_K": 4.9, "conductivity_by_axis_W_per_m_K": {"a": 5.5, "b": 5.5, "c": 3.8}, "isotopically_pure_conductivity_W_per_m_K": 5.0, "conductivity_in_100_nm_grains_W_per_m_K": 3.0, "conductivity_by_axis_within_one_100_nm_grain_W_per_m_K": {"a": 3.4, "b": 3.4, "c": 2.1}, "frequency_below_which_heat_is_carried_in_100_nm_grains_cm-1": {"50%": 69, "90%": 166}, "percent_of_heat_by_the_lowest_three_branches_in_100_nm_grains": 47, "lattice_thermal_diffusivity_mm2_per_s": 2.9, "isochoric_heat_capacity_MJ_per_m3_K": 1.72, "heat_carriers": {"median_free_path_nm": 59, "median_speed_km_per_s": 3.1, "median_lifetime_ps": 16, "percent_of_heat_capacity_that_carries_half_the_heat": 0.69}, "frequency_below_which_heat_is_carried_cm-1": {"50%": 55, "90%": 106}, "percent_of_heat_by_frequency_cm-1": {"0 to 20": 3, "20 to 40": 28, "40 to 60": 27, "60 to 80": 18, "80 to 100": 12, "100 to 120": 3, "120 to 140": 1, "140 to 160": 1, "160 to 180": 1, "180 to 200": 1, "over 200": 4}, "percent_of_heat_by_branch": {"1": 25, "2": 21, "3": 13, "4": 7, "5": 7, "6": 2, "7 to 72": 24}, "modes_that_carry_the_most_heat": [{"branch": 3, "at": "q = (1/9, 0, 0)", "equivalent_wavevectors": 4, "frequency_cm-1": 43, "speed_km_per_s": 6.0, "lifetime_ps": 26, "percent_of_heat": 5.1}, {"branch": 5, "at": "q = (1/9, 0, 1/3)", "equivalent_wavevectors": 8, "frequency_cm-1": 58, "speed_km_per_s": 6.0, "lifetime_ps": 16, "percent_of_heat": 4.9}, {"branch": 2, "at": "q = (1/9, 0, 1/3)", "equivalent_wavevectors": 8, "frequency_cm-1": 35, "speed_km_per_s": 3.8, "lifetime_ps": 38, "percent_of_heat": 4.5}, {"branch": 1, "at": "q = (1/9, 0, 1/3)", "equivalent_wavevectors": 8, "frequency_cm-1": 28, "speed_km_per_s": 3.1, "lifetime_ps": 55, "percent_of_heat": 4.4}, {"branch": 1, "at": "q = (1/9, 0, 0)", "equivalent_wavevectors": 4, "frequency_cm-1": 24, "speed_km_per_s": 3.4, "lifetime_ps": 69, "percent_of_heat": 4.1}, {"branch": 2, "at": "q = (1/9, 0, 0)", "equivalent_wavevectors": 4, "frequency_cm-1": 29, "speed_km_per_s": 4.0, "lifetime_ps": 41, "percent_of_heat": 3.5}, {"branch": 1, "at": "q = (0, 0, 1/3)", "equivalent_wavevectors": 2, "frequency_cm-1": 18, "speed_km_per_s": 3.4, "lifetime_ps": 120, "percent_of_heat": 2.8}, {"branch": 2, "at": "q = (0, 0, 1/3)", "equivalent_wavevectors": 2, "frequency_cm-1": 20, "speed_km_per_s": 3.3, "lifetime_ps": 110, "percent_of_heat": 2.6}], "heat_capacity_weighted_anharmonic_linewidth_percent_of_frequency": 2.3, "cubic_forces_at_classical_thermal_displacements_percent_of_harmonic": 26, "four_phonon_percent_of_heat_carrying_phonons_scattering": 14, "tunnelling_percent_of_conductivity": 5}, "ground_state": {"method": "r²SCAN", "program": "dft", "energy_above_hull_meV_per_atom": 60, "magnetic_order": "none"}, "notes_on_the_results": {"notes": ["The conductivity would be 16% higher without four-phonon scattering, and unchanged in the relaxation-time approximation.", "Our own correction for the longest sound waves, which phono3py's mesh samples poorly, gives 16% of the conductivity.", "Tunnelling isn't calculated again for the mean values without four-phonon scattering, with one isotope of each element and in grains, but is held at 0.27 W/(m K).", "By the fitted force constants, the lowest optical mode at Γ is 51 cm⁻¹, moving the atoms mostly perpendicular to c, with 75% of its kinetic energy on P (45% on P1 and 30% on P2) and 25% on Mg; and the lowest mode of the waves that double the cell, at Z, is 28 cm⁻¹, moving the atoms mostly perpendicular to c, with 72% of its kinetic energy on P (38% on P1 and 34% on P2) and 28% on Mg. Under 40 cm⁻¹ the fit can be off by tens of cm⁻¹, and can hide a weak instability.", "A separate calculation of its harmonic spectrum, by frozen waves, found no imaginary mode at its own wavevectors."]}, "run_times": {"this_property": ["Drawing of randomly displaced supercells: 2 s on 4 vCPUs (Intel Xeon).", "r²SCAN single point, 62 runs: from 12 s (72 atoms, 6 k-points) to 47 s (120 atoms, 2×2×2 k-mesh) on 16 vCPUs (AMD EPYC), summing to 23 min.", "r²SCAN DFPT permittivity and Born charges with their ground state (24 atoms, 32 k-points, further k-points of its own for the field's response): 59 s on 16 vCPUs (AMD EPYC).", "phono3py and FourPhonon, phonon Boltzmann transport with three-phonon scattering and randomly sampled four-phonon processes, after a fit of force constants to given forces (24 atoms, 243 three-phonon q-points): 3.3 min on 16 vCPUs (AMD EPYC).", "Together these used 7.3 vCPU-hours."]}}